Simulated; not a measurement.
{"series": "Paramagnetic defects on a site of O in orthorhombic Si₂N₂O, at the charge +1", "what_changes": "what is there (a small v is a vacancy)", "about": "These values are gathered from the members' own records, and the series may have further members that aren't given here. A pair of members is compared in the methods that have both. The methods disagree on it if two put it in opposite orders, each by more than any stated margin, and it's otherwise too close to tell if one is within that margin. Signs are counted likewise. A percentage is null where the mean size is within the margin. Agreement between methods doesn't show that they're right.", "quantities": [{"quantity": "the principal hyperfine coupling of ¹⁴N, for the shell and along the axis where it's largest in HSE06, in MHz", "methods_and_checks": ["These are calculated by DFT in VASP, in HSE06, a dielectric-dependent PBE0, r²SCAN and PBEsol, all at HSE06's static structure, with no spin–orbit coupling. Even in the hybrids, a small isotropic part can be off by tens of per cent or more for that reason, as each record's tests on radicals show. Each cell has one k-point. For the same spin density a coupling goes as 1/S. Against measured couplings, HSE06's median error in size was 7% for nuclei other than transition-metal guests' own, which passed our check, and 39% for those, which missed it: d³ and d⁵ ions were too small, and the d⁷ and d⁸ ions of Co, Ni and Cu too large."], "members": [{"member": "N_O, S = 1", "HSE06": 42.6, "DD-PBE0": 44.9, "PBEsol": 31.6}, {"member": "v_O, S = 1/2", "note": "never the lowest charge", "HSE06": 22.0, "DD-PBE0": 22.2, "r²SCAN": 23.8, "PBEsol": 21.3}]}, {"quantity": "the principal hyperfine coupling of ¹⁷O, for the shell and along the axis where it's largest in HSE06, in MHz", "methods_and_checks": ["These are calculated by DFT in VASP, in HSE06, a dielectric-dependent PBE0, r²SCAN and PBEsol, all at HSE06's static structure, with no spin–orbit coupling. Even in the hybrids, a small isotropic part can be off by tens of per cent or more for that reason, as each record's tests on radicals show. Each cell has one k-point. For the same spin density a coupling goes as 1/S. Against measured couplings, HSE06's median error in size was 7% for nuclei other than transition-metal guests' own, which passed our check, and 39% for those, which missed it: d³ and d⁵ ions were too small, and the d⁷ and d⁸ ions of Co, Ni and Cu too large."], "members": [{"member": "N_O, S = 1", "HSE06": -2.2, "DD-PBE0": -1.96, "r²SCAN": -2.91, "PBEsol": -3.27}, {"member": "v_O, S = 1/2", "note": "never the lowest charge", "HSE06": -4.07, "DD-PBE0": -3.89, "r²SCAN": -4.72, "PBEsol": -5.17}], "agreement": {"margin": 1.0, "all methods": {"on_each_member's_sign": {"agree": 2, "disagree": 0}, "on_each_pair's_order": {"agree": 1, "disagree": 0}}, "DD-PBE0 against HSE06": {"on_each_member's_sign": {"agree": 2, "disagree": 0}, "on_each_pair's_order": {"agree": 1, "disagree": 0}, "mean_difference": 0.21, "mean_absolute_difference_as_percent_of_the_mean_size": 6.7, "mean_absolute_difference_in_changes_between_members_as_percent_of_their_mean_size": 3.2}, "r²SCAN against HSE06": {"on_each_member's_sign": {"agree": 2, "disagree": 0}, "on_each_pair's_order": {"agree": 1, "disagree": 0}, "mean_difference": -0.68, "mean_absolute_difference_as_percent_of_the_mean_size": 21.7, "mean_absolute_difference_in_changes_between_members_as_percent_of_their_mean_size": 3.2}, "PBEsol against HSE06": {"on_each_member's_sign": {"agree": 2, "disagree": 0}, "on_each_pair's_order": {"agree": 1, "disagree": 0}, "mean_difference": -1.08, "mean_absolute_difference_as_percent_of_the_mean_size": 34.6, "mean_absolute_difference_in_changes_between_members_as_percent_of_their_mean_size": 1.6}}}, {"quantity": "the principal hyperfine coupling of ²⁹Si, for the shell and along the axis where it's largest in HSE06, in MHz", "methods_and_checks": ["These are calculated by DFT in VASP, in HSE06, a dielectric-dependent PBE0, r²SCAN and PBEsol, all at HSE06's static structure, with no spin–orbit coupling. Even in the hybrids, a small isotropic part can be off by tens of per cent or more for that reason, as each record's tests on radicals show. Each cell has one k-point. For the same spin density a coupling goes as 1/S. Against measured couplings, HSE06's median error in size was 7% for nuclei other than transition-metal guests' own, which passed our check, and 39% for those, which missed it: d³ and d⁵ ions were too small, and the d⁷ and d⁸ ions of Co, Ni and Cu too large."], "members": [{"member": "N_O, S = 1", "HSE06": 23.0, "DD-PBE0": 23.8, "r²SCAN": 24.1, "PBEsol": 19.2}, {"member": "v_O, S = 1/2", "note": "never the lowest charge", "HSE06": -211.0, "DD-PBE0": -208.0, "r²SCAN": -236.0, "PBEsol": -219.0}], "agreement": {"margin": 1.0, "all methods": {"on_each_member's_sign": {"agree": 2, "disagree": 0}, "on_each_pair's_order": {"agree": 1, "disagree": 0}}, "DD-PBE0 against HSE06": {"on_each_member's_sign": {"agree": 2, "disagree": 0}, "on_each_pair's_order": {"agree": 1, "disagree": 0}, "mean_difference": 1.9, "mean_absolute_difference_as_percent_of_the_mean_size": 1.6, "mean_absolute_difference_in_changes_between_members_as_percent_of_their_mean_size": 0.9}, "r²SCAN against HSE06": {"on_each_member's_sign": {"agree": 2, "disagree": 0}, "on_each_pair's_order": {"agree": 1, "disagree": 0}, "mean_difference": -11.9, "mean_absolute_difference_as_percent_of_the_mean_size": 11.2, "mean_absolute_difference_in_changes_between_members_as_percent_of_their_mean_size": 11.2}, "PBEsol against HSE06": {"on_each_member's_sign": {"agree": 2, "disagree": 0}, "on_each_pair's_order": {"agree": 1, "disagree": 0}, "mean_difference": -5.9, "mean_absolute_difference_as_percent_of_the_mean_size": 5.0, "mean_absolute_difference_in_changes_between_members_as_percent_of_their_mean_size": 1.8}}}]}